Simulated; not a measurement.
{"formula": "NiSc3I3", "space_group": "P2_1/m", "property": "Bader charges", "method": {"name": "r²SCAN+rVV10, with Bader's analysis of the density", "program": "our DFT code", "known_error": "In our tests on over 100 crystals, our DFT code's and VASP's mean charges of an element differed by 0.01 e in the median, and by about 0.3 e at most, in perchlorates, where our DFT code's match a calculation with all the electrons."}, "notes": ["Sites are numbered by element in the order of the structure's list, and are given only where an element's atoms differ by 0.05 e or more.", "A Bader charge is not an oxidation state: in a salt it's usually smaller, and in an alloy it also counts how the atoms share the space.", "Our own script averages the atoms' charges, and gives any maximum of the density on a bond between two like atoms of a non-metal or metalloid to those atoms.", "Electrons between the atoms, as in an electride, count as an atom's unless the density has a maximum there.", "The values leave out spin–orbit coupling."], "caution": "The crystal's structure or ground state is in some doubt; see the notes after the results.", "structure": {"cell": {"a": 8.558, "b": 3.938, "c": 11.515, "beta": 86.61}, "sites": [["Ni", "2e", 0.0473, 0.25, 0.4171], ["Sc", "2e", 0.0891, 0.25, 0.1992], ["Sc", "2e", 0.1387, 0.25, 0.6262], ["Sc", "2e", 0.761, 0.25, 0.5926], ["I", "2e", 0.1419, 0.25, 0.8864], ["I", "2e", 0.5901, 0.25, 0.3688], ["I", "2e", 0.6583, 0.25, 0.8516]], "relaxed_in": "r²SCAN+rVV10", "starting_structure": "a guess, made by putting other elements into another crystal's structure, and relaxing or resizing it with learned potentials"}, "values": {"mean_charges_e": {"Ni": -2.28, "Sc": 1.51, "I": -0.75}, "charges_of_unlike_sites_e": {"I1": -0.74, "I2": -0.78, "I3": -0.72}, "mean_basin_volumes_Å3": {"Ni": 26.8, "Sc": 12.7, "I": 42.8}}, "ground_state": {"method": "r²SCAN+rVV10", "program": "our DFT code", "energy_above_hull_meV_per_atom": 21, "magnetic_order": "none"}, "notes_on_the_results": {"notes": ["The remaining notes are on the crystal's structure and ground state.", "The crystal's relaxation moved far from the starting structure.", "The crystal's strongest bonds, judged by their lengths, formed chains before its relaxation, and now form a three-dimensional network."]}, "run_times": {"this_property": ["Our DFT code, r²SCAN+rVV10 single point with Bader charges (14 atoms, 264 k-points): 21 s on 16 vCPUs (AMD EPYC)."]}}